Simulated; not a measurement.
{"formula": "Ge(IO3)4", "space_group": "P-1", "property": "effective masses", "method": {"name": "r²SCAN+rVV10 without spin–orbit coupling or phonons, as the bare bands' conductivity masses, averaged over each edge's carriers at 300 K", "program": "The DFT code and BoltzTraP2 26.3.1", "known_error": "In our tests against HSE06 with spin–orbit coupling, r²SCAN's mean masses were 8% off for the electrons of 12 semiconductors and 13% off for the holes of nine, which were mostly too light."}, "notes": ["A carrier's mass is the harmonic mean over directions.", "The distance to the next band is the least at one k-point, among the states within 0.1 eV of the edge.", "Spin–orbit coupling on its heavy atoms can change the masses markedly.", "Coordinates of k are in the reciprocal axes of the conventional cell.", "The remaining notes are on the crystal's structure and ground state.", "The gap in r²SCAN+rVV10 is typically 20 to 30% too narrow, by our tests."], "values": {"electron_mass_mₑ": 1.2, "electron_masses_by_direction_mₑ": {"at 7° from the normal to the ab plane": 0.79, "at 8° from [110]": 1.3, "at 10° from [1−10]": 2.2}, "electron_mass_within_layers_mₑ": 1.7, "electron_density_of_states_mass_mₑ": 2.0, "effective_density_of_conduction_states_at_300_K_per_cm3": 7.1e+19, "conduction_bottom_at": "near k = (0.29, 0.48, −0.07)", "distance_to_the_next_conduction_band_eV": 0.5, "hole_mass_mₑ": 1.8, "hole_masses_by_direction_mₑ": {"at 10° from [11−1]": 1.1, "at 13° from [011]": 1.8, "at 16° from a": 5.5}, "hole_mass_within_layers_mₑ": 2.2, "hole_density_of_states_mass_mₑ": 2.1, "effective_density_of_valence_states_at_300_K_per_cm3": 7.6e+19, "valence_top_at": "zone-boundary point k = (0, 0.5, 0.5)", "distance_to_the_next_valence_band_eV": 0.33}, "structure": {"cell": {"a": 4.824, "b": 6.325, "c": 8.041, "alpha": 86.67, "beta": 88.79, "gamma": 88.49}, "sites": [["Ge", "1a", 0, 0, 0], ["I", "2i", 0.0095, 0.2956, 0.661], ["I", "2i", 0.4949, 0.2232, 0.2459], ["O", "2i", 0.1554, 0.2277, 0.8717], ["O", "2i", 0.168, 0.5553, 0.6264], ["O", "2i", 0.1926, 0.0557, 0.1938], ["O", "2i", 0.2676, 0.1438, 0.55], ["O", "2i", 0.2979, 0.8129, 0.9458], ["O", "2i", 0.3388, 0.4701, 0.1831]], "relaxed_in": "r²SCAN+rVV10", "starting_structure": "a guess, made by putting other elements into another crystal's structure, and relaxing or resizing it with learned potentials"}, "ground_state": {"method": "r²SCAN+rVV10", "program": "dft", "energy_above_hull_meV_per_atom": 20, "magnetic_order": "none"}, "run_times": {"this_property": ["r²SCAN+rVV10 single point with band energies, 5 runs (17 atoms, 40 k-points): from 11 s (bands at 122 k-points) to 21 s (bands at 320 k-points) on 16 vCPUs (Intel Xeon), summing to 82 s.", "r²SCAN+rVV10 single point with band energies (17 atoms, 40 k-points, bands at 1 k-point): 15 s on 4 vCPUs (Intel Xeon).", "BoltzTraP2, band interpolation and Boltzmann transport (17 atoms, 4 bands, 635 irreducible k-points): 8 s on 4 vCPUs (AMD EPYC).", "Together these used 23 vCPU-minutes."]}}